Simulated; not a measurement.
{"formula": "Hf13S24", "space_group": "P-1", "property": "orbital make-up of the electronic states", "method": {"name": "r²SCAN, with Löwdin's projections of the states", "program": "our DFT code", "known_error": "In our tests on 61 crystals, our DFT code and VASP agreed within 0.05 eV on a centre and 1 point on a share nine times in ten, but another choice of orbitals often changes a share by 10 to 60% of itself, and typically moves a centre by 0.1 eV, or by 0.3 for an early metal's d and 0.7 for a metal's p."}, "notes": ["Our DFT code projects the states on free atoms' orbitals, made orthogonal by Löwdin's method, and our own script averages over energy, so counts and shares are approximate.", "A shell's centre is the mean energy of the middle 80% of its filled states, over all its element's atoms, and its marks are the means around their 10% and 90% points. Its count includes its share of the bonds, so a formally empty shell has one too.", "Energies are from the Fermi level, and states are counted down to −17 eV. A shell may have gaps between its marks, so its centre is a mean and needn't be a level. Weight in a distant band can pull a mark far out, and the centre too.", "Densities of states are of both spins, and are converged to about 5%, except beside narrow peaks and in dips. Those at the Fermi level are averaged over about 0.1 eV, so beside a steep edge they take in its tail.", "The rest of the states lies in shells that aren't named, such as most elements' outer s, or in no orbital, as between the atoms. Most metals' empty p shells aren't projected on, so their neighbours' counts and shares take in part of that weight.", "These states are calculated without spin–orbit coupling, which would split Hf 5d."], "structure": {"cell": {"a": 9.435, "b": 9.437, "c": 10.882, "alpha": 67.35, "beta": 67.32, "gamma": 83.54}, "sites": [["Hf", "1a", 0, 0, 0], ["Hf", "1c", 0, 0.5, 0], ["Hf", "1d", 0.5, 0, 0], ["Hf", "2i", 0.0046, 0.5028, 0.6609], ["Hf", "2i", 0.248, 0.2572, 0.1674], ["Hf", "2i", 0.2491, 0.2549, 0.4966], ["Hf", "2i", 0.2582, 0.2581, 0.8282], ["Hf", "2i", 0.4919, 0.0015, 0.3343], ["S", "2i", 0.038, 0.7046, 0.4177], ["S", "2i", 0.0402, 0.708, 0.0842], ["S", "2i", 0.0373, 0.7016, 0.7541], ["S", "2i", 0.2084, 0.043, 0.0826], ["S", "2i", 0.2102, 0.0428, 0.7503], ["S", "2i", 0.2102, 0.0488, 0.4133], ["S", "2i", 0.2859, 0.4567, 0.2529], ["S", "2i", 0.2877, 0.4568, 0.9196], ["S", "2i", 0.2896, 0.4566, 0.5833], ["S", "2i", 0.4599, 0.7966, 0.2477], ["S", "2i", 0.4672, 0.7985, 0.5772], ["S", "2i", 0.4663, 0.7978, 0.9133]], "relaxed_in": "r²SCAN", "starting_structure": "a guess, made by putting other elements into another crystal's structure, and relaxing or resizing it with learned potentials"}, "values": {"filled_shells": {"Hf 5d": {"electrons_per_atom": 2.7, "centre_eV": null, "lower_mark_eV": null, "upper_mark_eV": -1.9}, "S 3p": {"electrons_per_atom": 4.6, "centre_eV": -4.15, "lower_mark_eV": -5.9, "upper_mark_eV": -2.6}}, "states_at_the_fermi_level_per_eV_per_atom": 0.3, "mean_states_per_eV_per_atom_in_ranges_from_the_fermi_level": {"−1.5 to 0 eV": 0.073, "−0.3 to 0 eV": 0.19, "0 to 0.3 eV": 0.33, "0 to 1.5 eV": 0.54}, "shares_at_the_fermi_level_percent": {"Hf 5d": 74, "S 3p": 18, "the rest": 8}, "states_at_the_fermi_level_per_eV_per_atom_of_its_element": {"Hf 5d": 0.62, "S 3p": 0.082}}, "ground_state": {"method": "r²SCAN", "program": "our DFT code", "energy_above_hull_meV_per_atom": 13, "magnetic_order": "none"}, "notes_on_the_results": {"notes": ["Part of Hf 5d lies far down, among the s bands, which pull its lower mark down to −12.6 eV, and can pull its centre too, which comes out at −5.18 eV, so neither is given as a value.", "Within 1.5 eV of the Fermi level the density of states, per eV and atom and averaged over about 0.1 eV, is highest (0.67) at +0.75 eV. Unaveraged, it is under 0.002, as in a gap or a very light band, from about −1.78 to −0.63 eV.", "The remaining notes are on the crystal's structure and ground state.", "The ground state's Fermi level lies about 0.6 eV above a gap of about 1.2 eV, with 4 electrons between them for every 37 atoms."]}, "run_times": {"this_property": ["Our DFT code, r²SCAN single point with density of states (37 atoms, 4×4×4 k-mesh, 448-point k-mesh for the density of states): 8.6 min on 16 vCPUs (AMD EPYC)."]}}